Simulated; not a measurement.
{"formula": "V9S8", "space_group": "P1", "property": "effective masses", "method": {"name": "r²SCAN without spin–orbit coupling or phonons, as the bare bands' conductivity masses, averaged over each edge's carriers at 300 K", "program": "The DFT code and BoltzTraP2 26.3.1", "known_error": "We have no test on magnets or on bands as narrow as its electrons', whose masses depend strongly on the functional, and whose real carriers often hop as small polarons."}, "notes": ["A carrier's mass is the harmonic mean over directions.", "The distance to the next band is the least at one k-point, among the states within 0.1 eV of the edge.", "The moments are held in their order, which a real crystal may have lost at 300 K. Another order, even of nearly the same energy, can halve or double a heavy mass.", "Values are capped at 50 mₑ. A heavier mass is only rough, and the interpolation's noise can make it far too light.", "The remaining notes are on the crystal's structure and ground state.", "r²SCAN can choose the wrong magnetic order, or give one to a crystal that really has none."], "caution": "Some of these results are doubtful; see the notes after them.", "structure": {"cell": {"a": 6.947, "b": 6.458, "c": 6.728, "alpha": 88.11, "beta": 75.08, "gamma": 74.64}, "sites": [["V", "1a", 0, 0, 0], ["V", "1a", 0.0207, 0.6433, 0.2393], ["V", "1a", 0.1453, 0.8147, 0.6089], ["V", "1a", 0.1752, 0.4517, 0.8481], ["V", "1a", 0.3626, 0.7282, 0.9238], ["V", "1a", 0.4865, 1.038, 0.0081], ["V", "1a", 0.5304, 0.6465, 0.2426], ["V", "1a", 0.6465, 0.819, 0.6034], ["V", "1a", 0.8101, 0.7211, 0.9191], ["S", "1a", 0.203, 0.9343, 0.2609], ["S", "1a", 0.3031, 0.0691, 0.7361], ["S", "1a", 0.3632, 0.4104, 0.1227], ["S", "1a", 0.4692, 0.5412, 0.5938], ["S", "1a", 0.6993, 0.9294, 0.2544], ["S", "1a", 0.7927, 0.0637, 0.744], ["S", "1a", 0.8723, 0.3952, 0.1158], ["S", "1a", 0.9733, 0.5381, 0.5865]], "relaxed_in": "r²SCAN", "starting_structure": "a guess, made by putting other elements into another crystal's structure, and relaxing or resizing it with learned potentials"}, "values": {"electron_mass_mₑ": 6.2, "electron_masses_by_direction_mₑ": {"at 23° from the normal to the ab plane": 3.5, "at 22° from a": 5.6, "normal to the ac plane": "over 50"}, "electron_density_of_states_mass_mₑ": 7.9, "effective_density_of_conduction_states_at_300_K_per_cm3": 5.5e+20, "distance_to_the_next_conduction_band_of_its_spin_eV": 0.01, "hole_mass_mₑ": 2.7, "hole_masses_by_direction_mₑ": {"at 24° from c": 1.4, "at 27° from the normal to the bc plane": 2.9, "at 3° from the normal to the ac plane": 26}, "hole_density_of_states_mass_mₑ": 3.8, "effective_density_of_valence_states_at_300_K_per_cm3": 1.8e+20, "distance_to_the_next_valence_band_of_its_spin_eV": 0.05}, "ground_state": {"method": "r²SCAN", "program": "dft", "energy_above_hull_meV_per_atom": 139, "magnetic_order": "antiferromagnetic"}, "notes_on_the_results": {"notes": ["Electrons: 3.45 mₑ at 23° from the normal to the ab plane, 5.57 at 22° from a and 89 normal to the ac plane, with a harmonic mean of 6.25. Their density-of-states mass, with all bands and valleys, is 7.86 mₑ. At the edge's own wavevector, the next band of its spin lies 0.13 eV higher. Among the states within 0.1 eV of the edge, that vertical distance falls to about 0.01 eV.", "The gap of these bands, 0.14 eV, is well under HSE06's, 0.73, but HSE06 can overstate the gaps of such compounds, so either may be the nearer.", "The real crystal may be a metal, without these band edges.", "The magnetic cell is twice as large as the crystal's primitive cell. That folds the bands, so the next band can be the same one, brought from another wavevector.", "The remaining notes are on the crystal's structure and ground state.", "The crystal's relaxation moved far from the starting structure.", "Calculated moments can open a gap as narrow as this crystal's in one that is really a metal, as r²SCAN's do in TaSe₂, though a real gap may also be wider."]}, "run_times": {"this_property": ["r²SCAN single point with band energies, 6 runs (34 atoms, 192 k-points, spin-polarised): from 12 min (bands at 55 k-points) to 24 min (bands at 320 k-points) on 16 vCPUs (AMD EPYC), summing to 1.9 h.", "BoltzTraP2, band interpolation and Boltzmann transport (34 atoms, 22 bands, 586 irreducible k-points): 9 s on 4 vCPUs (AMD EPYC).", "Together these used 30 vCPU-hours."]}}